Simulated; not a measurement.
{"formula": "AuRh2S4", "space_group": "Fd-3m", "property": "plasma frequency and Fermi velocity", "method": {"name": "r²SCAN", "program": "The DFT code and BoltzTraP2 26.3.1", "known_error": "In our tests on 28 metals, its plasma frequencies missed the measured ones by 13% in the median and were mostly too high, most of all in the magnets Fe and FeSn, at 1.7 and 2.6 times the measured."}, "notes": ["BoltzTraP2 interpolated the bands from 45 irreducible k-points. The sums over the Fermi surface are at 300 K, without spin–orbit coupling. The plasma frequency is Drude's, unscreened. All electrons are taken to have one mean free path λ, which isn't calculated. Correlations that make electrons heavier are left out."], "values": {"plasma_frequency_eV": 1.98, "rms_fermi_velocity_1e5_m_per_s": 1.83, "resistivity_times_mean_free_path_1e-16_ohm_m2": 24.4}, "structure": {"origin_choice": 2, "cell": {"a": 10.034}, "sites": [["Au", "8a", 0.125, 0.125, 0.125], ["Rh", "16d", 0.5, 0.5, 0.5], ["S", "32e", 0.2646, 0.2646, 0.2646]], "relaxed_in": "r²SCAN", "starting_structure": "a guess, made by putting other elements into another crystal's structure, and relaxing or resizing it with learned potentials"}, "ground_state": {"method": "r²SCAN", "program": "dft", "energy_above_hull_meV_per_atom": 70, "magnetic_order": "none"}, "notes_on_the_results": {"notes": ["On their own k-mesh, these sums have 0.81 states per eV and atom at the Fermi level."]}, "run_times": {"this_property": ["r²SCAN single point with band energies, 2 runs (14 atoms, 6×6×6 k-mesh): 13 s (bands at 20 k-points) and 17 s (bands at 45 k-points) on 4 vCPUs (Intel Xeon).", "r²SCAN single point with band energies (14 atoms, 6×6×6 k-mesh, bands at 320 k-points): 25 s on 16 vCPUs (AMD EPYC).", "BoltzTraP2, band interpolation and Boltzmann transport, 2 runs (14 atoms): 3 s (5 bands, 20 irreducible k-points) and 3 s (6 bands, 45 irreducible k-points) on 4 vCPUs (Intel Xeon).", "Together these used 9.1 vCPU-minutes."]}}